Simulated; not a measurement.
{"property": "local vibrational modes of a defect", "host": "4H-SiC", "formula": "SiC", "defect": "F on a site of C paired with Si on a site of C", "symbol": "F_C–Si_C", "charge": "+3", "space_group_of_the_host": "P6_3mc", "series": ["Local modes of F on a site of C paired with another defect, in 4H-SiC", "Local modes of F_C–Si_C in 4H-SiC, by charge", "Local modes of F_C–Si_C(+3) across hosts"], "method": "Every value is calculated by DFT, and not measured, in the plane-wave PAW program VASP 6.6.1, and is in the meta-GGA r²SCAN unless it's under another method's name. The cell has 96 sites, on the lattice of r²SCAN in our DFT code, with one mean-value k-point, a cutoff of 500 eV and the PAW files C_GW_new, F_GW_new and Si. Its charge has a uniform background, and its forces no correction for that. Each run began with a rough one in PBEsol, from neutral atoms, whose mismatch in charge can set off a BRMIX warning there. The form and spin that it starts from were the lowest at this charge in HSE06, in a search of many sites, shapes and spins in our DFT code, on an earlier build, in which this charge is stable for some Fermi levels. That leaves out states whose carrier spreads into the host's bands. Such a search misses a lower form in about 4% of cases. r²SCAN relaxed that start, and moved the light atom (F#1) by ±0.02 Å along three axes. The other force constants began as the perfect supercell's in r²SCAN, with guessed springs for new bonds. Those that a local mode needs were then calculated, by further moves along it, until at least 95% of it lay along calculated moves. That analysis is by our own code. To compare methods, the screened hybrid HSE06 and the GGAs PBEsol and RPBE were each set to relax the defect in that cell, and to move one light atom there along its stiffest axis. All keep that one lattice. Each method's own would change its values. There is no dispersion term, spin–orbit coupling, temperature or zero-point expansion of the lattice.", "lab_check": "For modes of heavier atoms, r²SCAN passed a check against 45 measured lines in semiconductors, with none in an oxide. It found no mode for one. Its harmonic values of the rest were 2.0% off on average and 9% at worst, and its changes between defects in one host were 8% off, with the right sign in 269 of the 270 that were over 3%. HSE06 was about 2% off, and PBEsol and RPBE 3 to 4% too low. Over both H and heavier atoms, 45 isotope shifts were 4.6% off. Most of the measured lines were read in abstracts, reviews and tables, and no mode in a gap of the host's bands was among them.", "known_error": "In 95 defects in oxides, nitrides and other crystals with wide gaps, a cell of about twice this size changed local modes by 0.5% on average and 2.6% at most, but for one that relaxed otherwise. A 2×2×2 k-mesh changed those of about 120 defects by 0.2% on average and 3% at most. Harder PAW files at 950 eV changed 115 defects' modes by 0.5% on average and 7% at most. Moving every atom changed three defects' by at most 0.2%. A mode near a band's edge can count as local in one cell and not in another, and one can be missed if it's weakly localised, above all in a gap, or if it lies mostly on a displaced neighbour. Under 1,000 cm⁻¹ HSE06's values, which come from its forces, are now and then rough. ", "definitions": "A local mode here lies outside the perfect crystal's phonon bands (over 1% above their top, or in a gap and 2.5% clear of them), and has at least 30% of its kinetic energy on the light atoms and their neighbours. The defect's other atoms may have modes of their own, which are given apart, and only where they were calculated and lie over 2% above the bands. The point group is that of the atoms within about 3 Å of the defect, to 0.05 Å. Modes that it makes degenerate are given as one, at their mean, since the cell's shape and its k-points can split them, and can lower the point group too. Wavenumbers are harmonic unless they're called anharmonic, and are for each element's commonest isotope. Whether a mode shows in infrared absorption or Raman scattering isn't calculated. A light atom's force constants and own wavenumbers are with every other atom held, along its three principal axes, and aren't lines of a spectrum. Its quartiles are those of the wavenumbers among which its kinetic energy along that axis is shared once all atoms move. Inside the host's bands these are rough, since they rest mostly on the perfect crystal's force constants, and are no sharp lines. A small v is a vacancy.", "notes": ["In the search r²SCAN preferred a somewhat different structure, so in r²SCAN this one may be metastable.", "RPBE has no values, as by our test it relaxed to another structure, or put the unpaired electrons elsewhere."], "structure_in_r²SCAN": {"shape": "One F lies 0.35 Å from a 4-fold site of C, with 2 Si at 1.81 to 1.99 Å. One Si lies on a 4-fold site of C, with 4 Si at 2.12 to 2.20 Å. Those two atoms are 3.21 Å apart.", "point_group": "C1", "atoms_Å": {"F#1": "0.000 0.000 0.000", "Si#2": "1.429 0.965 0.541", "Si#3": "-0.081 -1.881 0.631", "Si#4": "-1.881 -2.595 -0.239"}, "largest_force_left_eV/Å": 0.008}, "electrons_in_r²SCAN": {"net_spin_μB": 0, "least_gap_within_one_spin_at_the_k_point_eV": 1.86, "energies_of_other_net_spins_above_it_unrelaxed_eV": {"2 μB": 1.86}}, "top_of_the_host's_phonon_bands_in_r²SCAN": "956 cm⁻¹, from the force constants of a perfect cell of 160 sites. Those lack the long-range field of the longest longitudinal optical waves, which may lie higher, or in a gap. Without that field a gap among the optical bands can also close, and a mode in it then isn't listed.", "local_modes": "In r²SCAN none was found about F#1, whose motion is shared among the host's own modes, or only weakly localised.", "light_atoms_in_r²SCAN": [{"atom": "F#1", "neighbours_Å": {"Si#2": 1.807, "Si#3": 1.986}, "angle_between_them_°": 116, "principal_axes": [{"axis": "-0.78 -0.47 -0.40", "force_constant_eV/Å²": 9.11, "own_wavenumber_cm⁻¹": 361, "quartiles_cm⁻¹": [290, 330, 410]}, {"axis": "-0.45 -0.02 0.89", "force_constant_eV/Å²": 4.9, "own_wavenumber_cm⁻¹": 265, "quartiles_cm⁻¹": [220, 240, 270]}, {"axis": "0.43 -0.88 0.20", "force_constant_eV/Å²": 3.7, "own_wavenumber_cm⁻¹": 230, "quartiles_cm⁻¹": [170, 170, 240]}]}], "own_wavenumber_of_F#1_along_its_stiffest_axis": {"by_method_cm⁻¹": {"r²SCAN": 361, "HSE06": 361, "PBEsol": 336}, "methods'_range_as_%_of_their_mean": 7.1}, "bonds_by_method_Å": {"F#1–Si#2": {"r²SCAN": 1.807, "HSE06": 1.807, "PBEsol": 1.825}}, "host_crystal": {"primitive_cell_Å": ["3.0779 0.0000 0.0000", "-1.5390 2.6655 0.0000", "0.0000 0.0000 10.0772"], "supercell_matrices": {"96 sites": [[4, 2, 0], [-2, 2, 0], [1, 2, 1]]}}, "run_times": ["r²SCAN relaxation, force constants and local modes, in VASP, in the small cell (96 atoms): 572 s on 16 vCPUs (Intel Xeon).", "HSE06 relaxation and displacements, in VASP, in the small cell (96 atoms): 559 s on 32 vCPUs (Intel Xeon).", "PBEsol relaxation and displacements, in VASP, in the small cell (96 atoms): 305 s on 16 vCPUs (AMD EPYC).", "RPBE relaxation and displacements, in VASP, in the small cell (96 atoms): 411 s on 16 vCPUs (AMD EPYC).", "r²SCAN single point at another spin, in VASP, in the small cell (96 atoms): 165 s on 16 vCPUs (AMD EPYC)."]}